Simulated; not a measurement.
{"title": "S dissolved in θ-TaN, between its sites and at its vacancies", "series": ["Light impurities in θ-TaN, at N vacancies", "Light impurities in θ-TaN, at Ta vacancies", "Light impurities in θ-TaN, between the sites", "S in conducting nitrides, at vacancies", "S in conducting nitrides, between the sites"], "method": "Plane-wave PAW DFT in VASP 6.6.1, in a neutral periodic cell of the ideal crystal, of fixed size, with no spin–orbit coupling. The supercells have no spin, though PBEsol tested the guest's main structures for a moment. The learned potentials PET-OMat-S 1.0 and PET-MAD-S 1.6 proposed structures and shaped the optimiser's steps, and give none of the values. r²SCAN relaxed them with quicker settings: a coarse 2×2×2 k-mesh, a smearing of 0.2 eV, a cutoff of 400 eV, and softer PAW datasets, some with fewer semicore shells. Those also gave the guest's force constants, by central differences with the host held still. Its final energies are single points at 500 eV, with the recommended or harder datasets, on a 5×5×5 mesh in the coarse mesh's density (Harris's energy), extrapolated from a smearing of 0.1 eV to none. For those each structure was given any symmetry that it had within 0.1 Å, and stretched to those datasets' lattice, which was relaxed at 800 eV. r²SCAN+rVV10, PBEsol and RPBE gave single points at those structures on the coarse mesh, stretched to each one's own lattice (for r²SCAN+rVV10 only to first order, by the pressure), and take r²SCAN's correction for the mesh and its force constants. Each relaxed its own gases and elements.", "search": "Each potential relaxed the guest from starts all over the crystal and within 2.8 Å of each vacancy, and shook the lowest forms. Forms with a neighbour of another element in the vacancy, and the guest at that neighbour's site, were also sought. r²SCAN screened the unlike low ones by single points, and relaxed the likeliest. A lower form can be missed, and the guest meets no other defect or guest. Twenty random cases were searched again, harder and from another seed but with the same potentials. They gave no lower interstitial, and one trap that was 0.04 eV lower. ", "definitions": "A solution energy is that of putting one guest atom in the crystal, in the lowest form found, and is positive where that costs energy. It's static unless it has the zero-point energies, of the guest and the gas alone. At a vacancy the guest may take the empty site or lie beside it, and the removed atom joins its own pure element (N₂ gas; body-centred cubic Ta), so those energies are lower in a crystal that is poor in that element, and the sites are not for one equilibrium. A binding energy is that gained when an interstitial guest meets a vacancy that is already there. A solubility is the guests per host atom in equilibrium with 1 bar of each named gas, for an ideal gas and guests that don't meet. Above about −2 it only says how far the guest's activity must fall for the solution to be dilute, and any compound that the guest forms with the host would cap it. Values at a temperature count the guest's own harmonic vibrations and its equivalent places, but not the host's vibrations, expansion, melting or changes of phase, which can be worth a decade or two. A relaxation volume is the defect's swelling of the crystal at a fixed shape: the rise in the cell's pressure times its volume, over the bulk modulus for an even scaling of the perfect crystal. A free crystal's can differ much where the crystal is anisotropic or its atoms shift under pressure, and a small one even in sign. The strain energy is roughly what the even swelling would release, and hasn't been taken off.", "known_errors": "We found no sound measurement for this sort of guest and host, so these values are unchecked. In tests, a still finer mesh moved solution and binding energies by up to 0.07 eV (6%) in eight cases, harder datasets at 600 eV by up to 0.04 eV (1%) in six, and a self-consistent density moved five solution energies by up to 0.03 eV (1%). Seventeen metals' vacancies were within 3% of a second program's. The fine mesh's own correction can be 0.6 eV (20 to 60%), so the other methods, which borrow it, aren't wholly independent. The cell's size wasn't tested. Relaxation volumes come from the coarse mesh, and were up to 12% off for five interstitials, and probably about 20% for copper's vacancy, though one doubtful test gave 50%.", "doubts": ["Some of these results are doubtful; see the notes after them."], "host": {"name": "θ-TaN", "structure": "WC type", "space_group": "P-6m2 (187)", "r²SCAN lattice constants, Å": [2.94, 2.94, 2.888], "r²SCAN bulk modulus, under a uniform stretch with no relaxation, GPa": 361, "supercell": "128 sites, about 12 Å or more from their images", "formation energy, eV per atom": {"r²SCAN": -1.31, "r²SCAN+rVV10": -1.39, "PBEsol": -1.33, "RPBE": -0.95}, "r²SCAN mean Bader charges, e": {"Ta": 1.62, "N": -1.62}}, "forms": {"as an interstitial": {"solution energy, eV": {"from S₂ gas": {"static": {"r²SCAN": 6.15, "r²SCAN+rVV10": 6.05, "PBEsol": 5.86, "RPBE": 6.01}, "with zero-point energies": {"r²SCAN": 6.22, "r²SCAN+rVV10": 6.12, "PBEsol": 5.93, "RPBE": 6.08}}, "from H₂S, leaving H₂": {"static": {"r²SCAN": 6.97, "r²SCAN+rVV10": 6.87, "PBEsol": 6.83, "RPBE": 6.78}, "with zero-point energies": {"r²SCAN": 6.92, "r²SCAN+rVV10": 6.82, "PBEsol": 6.78, "RPBE": 6.74}}}, "agreement": "r²SCAN, r²SCAN+rVV10, PBEsol and RPBE put the static solution energy from S₂ gas from 5.86 to 6.15 eV, a spread of 5% of r²SCAN's value.", "log₁₀ of the solubility in this form": {"under S₂": {"100 °C": {"r²SCAN": -88.6, "r²SCAN+rVV10": -87.3, "PBEsol": -84.7, "RPBE": -86.8}, "400 °C": {"r²SCAN": -51.4, "r²SCAN+rVV10": -50.6, "PBEsol": -49.2, "RPBE": -50.4}, "800 °C": {"r²SCAN": -34.0, "r²SCAN+rVV10": -33.6, "PBEsol": -32.7, "RPBE": -33.4}}, "under H₂S and H₂": {"100 °C": {"r²SCAN": -96.6, "r²SCAN+rVV10": -95.2, "PBEsol": -94.7, "RPBE": -94.2}, "400 °C": {"r²SCAN": -54.7, "r²SCAN+rVV10": -54.0, "PBEsol": -53.7, "RPBE": -53.4}, "800 °C": {"r²SCAN": -35.2, "r²SCAN+rVV10": -34.7, "PBEsol": -34.5, "RPBE": -34.4}}}, "r²SCAN's lowest form": {"form": "The guest is on a site of N, 0.08 Å from its centre. An atom of N (2.3 Å from the guest) lies off the sites, or shares one.", "guest's nearest atoms' distances, Å": {"Ta": [2.27, 2.32, 2.33, 2.33, 2.44, 2.44], "N": [2.3, 2.88, 2.91, 2.91]}, "guest's Bader charge, e": -1.17, "guest's Bader volume, Å³": 13.4, "quanta of the guest's vibrations, meV": [57, 62, 64], "relaxation volume, Å³": 20.0, "strain energy of the fixed cell, eV": 0.32, "atoms around the guest (x y z from it, Å)": "Ta 1.50 0.87 1.47; N -1.50 -0.87 -1.51; Ta 1.48 0.86 -1.57; Ta -0.06 -1.83 1.45; Ta -1.61 0.86 1.45; Ta 0.05 -1.89 -1.54; Ta -1.61 0.99 -1.54; N -0.06 -0.03 2.88; N 2.91 -0.02 -0.05; N 1.44 2.53 -0.05; N 1.45 -2.63 -0.03; N -1.55 2.56 -0.03; N 0.06 0.04 -3.07; N -3.11 0.04 0.05; N -1.52 -2.71 0.05"}}, "at the N vacancy": {"lone vacancy's formation energy, eV": {"r²SCAN": 5.13, "r²SCAN+rVV10": 5.33, "PBEsol": 5.05, "RPBE": 4.19}, "solution energy, with the making of the vacancy, eV": {"from S₂ gas": {"static": {"r²SCAN": 2.32, "r²SCAN+rVV10": 2.29, "PBEsol": 2.01, "RPBE": 1.99}, "with zero-point energies": {"r²SCAN": 2.39, "r²SCAN+rVV10": 2.36, "PBEsol": 2.08, "RPBE": 2.06}}, "from H₂S, leaving H₂": {"static": {"r²SCAN": 3.14, "r²SCAN+rVV10": 3.11, "PBEsol": 2.98, "RPBE": 2.76}, "with zero-point energies": {"r²SCAN": 3.09, "r²SCAN+rVV10": 3.06, "PBEsol": 2.94, "RPBE": 2.72}}}, "binding energy, eV": {"static": {"r²SCAN": 8.95, "r²SCAN+rVV10": 9.1, "PBEsol": 8.89, "RPBE": 8.21}, "with zero-point energies": {"r²SCAN": 8.95, "r²SCAN+rVV10": 9.09, "PBEsol": 8.89, "RPBE": 8.21}}, "agreement": "r²SCAN, r²SCAN+rVV10, PBEsol and RPBE put the static binding energy from 8.21 to 9.10 eV, a spread of 10% of r²SCAN's value.", "log₁₀ of the vacancies per host atom that would trap half of the guests": {"100 °C": {"r²SCAN": -120.4, "r²SCAN+rVV10": -122.3, "PBEsol": -119.6, "RPBE": -110.3}, "400 °C": {"r²SCAN": -66.5, "r²SCAN+rVV10": -67.6, "PBEsol": -66.1, "RPBE": -60.9}, "800 °C": {"r²SCAN": -41.6, "r²SCAN+rVV10": -42.2, "PBEsol": -41.3, "RPBE": -38.0}}, "in r²SCAN": {"form": "The guest is on a site of N, 0.0 Å from its centre.", "guest's nearest atoms' distances, Å": {"Ta": [2.33, 2.33, 2.33, 2.33, 2.33, 2.33], "N": [2.92, 2.92, 2.96, 2.96, 2.96, 2.96, 2.96, 2.96]}, "guest's Bader charge, e": -1.28, "guest's Bader volume, Å³": 13.7, "quanta of the guest's vibrations, meV": [61, 61, 64], "relaxation volume, Å³": 9.0, "strain energy of the fixed cell, eV": 0.07, "atoms around the guest (x y z from it, Å)": "Ta 1.54 0.89 1.50; Ta 1.54 0.89 -1.50; Ta -1.54 0.89 1.50; Ta -1.54 0.89 -1.50; Ta 0.00 -1.78 1.50; Ta 0.00 -1.78 -1.50; N 0.00 0.00 -2.92; N 0.00 0.00 2.92; N 1.47 -2.57 0.00; N -1.49 2.56 0.00; N -1.47 -2.57 0.00; N -2.96 0.01 0.00; N 1.49 2.56 0.00; N 2.96 0.01 0.00"}}, "at the Ta vacancy": {"lone vacancy's formation energy, eV": {"r²SCAN": 3.66, "r²SCAN+rVV10": 3.87, "PBEsol": 3.71, "RPBE": 3.04}, "solution energy, with the making of the vacancy, eV": {"from S₂ gas": {"static": {"r²SCAN": 5.87, "r²SCAN+rVV10": 5.74, "PBEsol": 5.08, "RPBE": 5.43}, "with zero-point energies": {"r²SCAN": 5.89, "r²SCAN+rVV10": 5.77, "PBEsol": 5.1, "RPBE": 5.46}}, "from H₂S, leaving H₂": {"static": {"r²SCAN": 6.68, "r²SCAN+rVV10": 6.56, "PBEsol": 6.04, "RPBE": 6.2}, "with zero-point energies": {"r²SCAN": 6.6, "r²SCAN+rVV10": 6.47, "PBEsol": 5.96, "RPBE": 6.12}}}, "binding energy, eV": {"static": {"r²SCAN": 3.94, "r²SCAN+rVV10": 4.18, "PBEsol": 4.49, "RPBE": 3.62}, "with zero-point energies": {"r²SCAN": 3.98, "r²SCAN+rVV10": 4.22, "PBEsol": 4.53, "RPBE": 3.67}}, "agreement": "r²SCAN, r²SCAN+rVV10, PBEsol and RPBE put the static binding energy from 3.62 to 4.49 eV, a spread of 22% of r²SCAN's value.", "log₁₀ of the vacancies per host atom that would trap half of the guests": {"100 °C": {"r²SCAN": -54.5, "r²SCAN+rVV10": -57.7, "PBEsol": -61.9, "RPBE": -50.2}, "400 °C": {"r²SCAN": -30.6, "r²SCAN+rVV10": -32.4, "PBEsol": -34.8, "RPBE": -28.3}, "800 °C": {"r²SCAN": -19.6, "r²SCAN+rVV10": -20.7, "PBEsol": -22.2, "RPBE": -18.1}}, "in r²SCAN": {"form": "The guest is on a site of Ta, 0.54 Å from its centre.", "guest's nearest atoms' distances, Å": {"N": [1.88, 2.32]}, "guest's Bader charge, e": -0.16, "guest's Bader volume, Å³": 14.1, "quanta of the guest's vibrations, meV": [31, 32, 36], "relaxation volume, Å³": 2.1, "strain energy of the fixed cell, eV": 0.0, "atoms around the guest (x y z from it, Å)": "N 1.19 -0.69 1.28; N 1.19 -0.69 -1.87; N -2.01 -0.69 1.28; N -0.41 2.09 1.28; Ta 1.10 -2.31 -0.29; Ta 2.55 0.20 -0.29; Ta -0.43 0.25 2.57; N -1.95 -0.67 -1.78; N -0.40 2.02 -1.78; Ta -1.88 -2.28 -0.26; Ta 1.03 2.77 -0.26; Ta -0.40 0.23 -3.09; Ta -1.84 2.77 -0.26; Ta -3.32 0.21 -0.26; N -0.40 -3.15 1.17; N 2.53 1.92 1.17"}}}, "notes_on_the_results": {"doubts": ["The fixed cell holds 0.32 eV of strain with the lowest interstitial, and in a larger one its energy would probably be lower by half of that or more."]}, "run_times": ["a perfect crystal, relaxed in r²SCAN in VASP, 3 runs (1 to 2 atoms): 60 to 240 s each on 32 vCPUs (AMD EPYC, Intel Xeon).", "a perfect crystal, relaxed in PBEsol in VASP, 2 runs (1 to 2 atoms): 65 to 66 s each on 32 vCPUs (AMD EPYC, Intel Xeon).", "a perfect crystal, relaxed in RPBE in VASP, 2 runs (1 to 2 atoms): 53 to 106 s each on 32 vCPUs (AMD EPYC).", "a perfect crystal, relaxed in r²SCAN+rVV10 in VASP, 2 runs (1 to 2 atoms): 73 to 127 s each on 32 vCPUs (AMD EPYC).", "a reference gas, relaxed in r²SCAN in VASP, with its vibrations, 4 runs (2 to 3 atoms): 197 to 384 s each on 16 vCPUs (AMD EPYC).", "a reference gas, relaxed in PBEsol in VASP, with its vibrations, 4 runs (2 to 3 atoms): 131 to 232 s each on 16 vCPUs (AMD EPYC).", "a reference gas, relaxed in RPBE in VASP, with its vibrations, 4 runs (2 to 3 atoms): 90 to 222 s each on 16 vCPUs (AMD EPYC, Intel Xeon).", "a reference gas, relaxed in r²SCAN+rVV10 in VASP, with its vibrations, 4 runs (2 to 3 atoms): 550 to 1,448 s each on 16 vCPUs (AMD EPYC, Intel Xeon).", "single points in r²SCAN and r²SCAN+rVV10 in VASP, with Bader charges by critic2, and r²SCAN's levels on the fine mesh, 10 runs (127 to 129 atoms): 1,807 to 7,816 s each on 32 vCPUs (AMD EPYC, Intel Xeon).", "a PBEsol single point in VASP, on the coarse mesh, 10 runs (127 to 129 atoms): 561 to 861 s each on 16 vCPUs (AMD EPYC, Intel Xeon).", "a RPBE single point in VASP, on the coarse mesh, 10 runs (127 to 129 atoms): 676 to 1,058 s each on 16 vCPUs (AMD EPYC, Intel Xeon).", "a search for forms and paths with the learned potential PET-OMat-S 1.0, which only proposes structures (129 atoms): 2,159 s on 8 vCPUs (AMD EPYC).", "a search for forms and paths with the learned potential PET-MAD-S 1.6, which only proposes structures (129 atoms): 3,236 s on 8 vCPUs (AMD EPYC).", "the choice of the next runs, with any further paths from the learned potential PET-OMat-S 1.0, 14 runs: 2 to 947 s each on 4 vCPUs (AMD EPYC, Intel Xeon).", "a r²SCAN single point in VASP, to screen a proposed structure, 75 runs (127 to 129 atoms): 483 to 1,492 s each on 16 vCPUs (AMD EPYC, Intel Xeon).", "a r²SCAN relaxation in VASP, with the guest's force constants, 8 runs (128 to 129 atoms): 2,067 to 5,495 s each on 32 vCPUs (AMD EPYC, Intel Xeon).", "a r²SCAN search for a saddle in VASP, with the guest's force constants and a descent to its ends, 9 runs (129 atoms): 2,106 to 8,549 s each on 32 vCPUs (AMD EPYC, Intel Xeon).", "a r²SCAN search for a saddle in VASP, from an elastic band, with the guest's force constants and a descent to its ends, 3 runs (129 atoms): 8,072 to 12,314 s each on 32 vCPUs (AMD EPYC, Intel Xeon).", "PBEsol single points in VASP, with and without spin, 4 runs (128 to 129 atoms): 1,485 to 2,059 s each on 16 vCPUs (AMD EPYC, Intel Xeon).", "a search for single sites' forms with the learned potential PET-MAD-S 1.6, which only proposes structures, 2 runs (127 atoms): 613 to 728 s each on 4 vCPUs (AMD EPYC).", "a search for single sites' forms with the learned potential PET-OMat-S 1.0, which only proposes structures, 2 runs (127 atoms): 407 to 592 s each on 4 vCPUs (AMD EPYC).", "a r²SCAN relaxation in VASP, 2 runs (127 atoms): 755 to 1,007 s each on 32 vCPUs (AMD EPYC, Intel Xeon).", "a search for the guest's forms at a vacancy with the learned potential PET-OMat-S 1.0, which only proposes structures, 4 runs (128 atoms): 143 to 209 s each on 8 vCPUs (AMD EPYC, Intel Xeon).", "a search for the guest's forms at a vacancy with the learned potential PET-MAD-S 1.6, which only proposes structures, 2 runs (128 atoms): 211 to 218 s each on 8 vCPUs (AMD EPYC)."]}